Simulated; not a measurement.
{"series": "Diffusion of H along the Σ19 (116)[1-10] symmetric tilt boundary of metals", "what_changes": "the host", "about": "These values are gathered from the members' own records, and the series may have further members that aren't given here. A pair of members is compared in the methods that have both. The methods disagree on it if two put it in opposite orders, each by more than any stated margin, and it's otherwise too close to tell if one is within that margin. Signs are counted likewise. A percentage is null where the mean size is within the margin. Agreement between methods doesn't show that they're right.", "quantities": [{"quantity": "activation energy in the easiest direction, in eV", "methods_and_checks": ["r²SCAN forms and saddles in the DFT code, from a learned potential's search, with the other methods as single points on those structures, scaled to their own lattices. They're at 0 K, with one defect in a small periodic cell. Each activation energy counts from the lowest state in its own cell, so a boundary that binds the mover can have a higher one than the crystal and still carry more. H, B, C, N and O were made to travel only as interstitials. This sort missed its lab check, of activation energies in metals. Differences between guests in one metal were off by 0.41 eV, or 148% of their measured size. Differences between metals' self-diffusion were off by 0.50 eV, or 54% of their measured size. Most guests' measurements are of the triple product, which includes segregation, and were compared with the route's top over the guest in the perfect crystal. The median of three of our higher-energy boundaries stood for a polycrystal. Each was taken in its easiest direction, though a real polycrystal needs the harder ones too."], "members": [{"member": "Mo (bcc)", "r²SCAN": 0.18, "PBEsol": 0.16, "RPBE": 0.15}, {"member": "W (bcc)", "r²SCAN": 0.23, "PBEsol": 0.16, "RPBE": 0.18}], "agreement": {"margin": 0.05, "all methods": {"on_each_member's_sign": {"agree": 2, "disagree": 0}, "on_each_pair's_order": {"agree": 0, "disagree": 0, "too_close_to_tell": 1}}, "PBEsol against r²SCAN": {"on_each_member's_sign": {"agree": 2, "disagree": 0}, "on_each_pair's_order": {"agree": 0, "disagree": 0, "too_close_to_tell": 1}, "mean_difference": -0.045, "mean_absolute_difference_as_percent_of_the_mean_size": 22.0, "mean_absolute_difference_in_changes_between_members_as_percent_of_their_mean_size": 100.0}, "RPBE against r²SCAN": {"on_each_member's_sign": {"agree": 2, "disagree": 0}, "on_each_pair's_order": {"agree": 0, "disagree": 0, "too_close_to_tell": 1}, "mean_difference": -0.04, "mean_absolute_difference_as_percent_of_the_mean_size": 19.5, "mean_absolute_difference_in_changes_between_members_as_percent_of_their_mean_size": 40.0}}}, {"quantity": "segregation energy of the lowest state, in eV (negative where it's bound)", "methods_and_checks": ["r²SCAN forms and saddles in the DFT code, from a learned potential's search, with the other methods as single points on those structures, scaled to their own lattices. They're at 0 K, with one defect in a small periodic cell. Each activation energy counts from the lowest state in its own cell, so a boundary that binds the mover can have a higher one than the crystal and still carry more. H, B, C, N and O were made to travel only as interstitials. This sort missed its lab check, of activation energies in metals. Differences between guests in one metal were off by 0.41 eV, or 148% of their measured size. Differences between metals' self-diffusion were off by 0.50 eV, or 54% of their measured size. Most guests' measurements are of the triple product, which includes segregation, and were compared with the route's top over the guest in the perfect crystal. The median of three of our higher-energy boundaries stood for a polycrystal. Each was taken in its easiest direction, though a real polycrystal needs the harder ones too."], "members": [{"member": "Mo (bcc)", "r²SCAN": -0.97, "PBEsol": -0.98, "RPBE": -0.9}, {"member": "W (bcc)", "r²SCAN": -1.16, "PBEsol": -1.13, "RPBE": -1.07}], "agreement": {"margin": 0.05, "all methods": {"on_each_member's_sign": {"agree": 2, "disagree": 0}, "on_each_pair's_order": {"agree": 1, "disagree": 0}}, "PBEsol against r²SCAN": {"on_each_member's_sign": {"agree": 2, "disagree": 0}, "on_each_pair's_order": {"agree": 1, "disagree": 0}, "mean_difference": 0.01, "mean_absolute_difference_as_percent_of_the_mean_size": 1.9, "mean_absolute_difference_in_changes_between_members_as_percent_of_their_mean_size": 21.1}, "RPBE against r²SCAN": {"on_each_member's_sign": {"agree": 2, "disagree": 0}, "on_each_pair's_order": {"agree": 1, "disagree": 0}, "mean_difference": 0.08, "mean_absolute_difference_as_percent_of_the_mean_size": 7.5, "mean_absolute_difference_in_changes_between_members_as_percent_of_their_mean_size": 10.5}}}, {"quantity": "activation energy in the easiest direction less the perfect crystal's, in eV", "methods_and_checks": ["r²SCAN forms and saddles in the DFT code, from a learned potential's search, with the other methods as single points on those structures, scaled to their own lattices. They're at 0 K, with one defect in a small periodic cell. Each activation energy counts from the lowest state in its own cell, so a boundary that binds the mover can have a higher one than the crystal and still carry more. H, B, C, N and O were made to travel only as interstitials. This sort missed its lab check, of activation energies in metals. Differences between guests in one metal were off by 0.41 eV, or 148% of their measured size. Differences between metals' self-diffusion were off by 0.50 eV, or 54% of their measured size. Most guests' measurements are of the triple product, which includes segregation, and were compared with the route's top over the guest in the perfect crystal. The median of three of our higher-energy boundaries stood for a polycrystal. Each was taken in its easiest direction, though a real polycrystal needs the harder ones too."], "members": [{"member": "Mo (bcc)", "r²SCAN": 0.0, "PBEsol": 0.0, "RPBE": -0.01}, {"member": "W (bcc)", "r²SCAN": 0.01, "PBEsol": -0.05, "RPBE": -0.02}], "agreement": {"margin": 0.05, "all methods": {"on_each_member's_sign": {"agree": 0, "disagree": 0, "too_close_to_tell": 2}, "on_each_pair's_order": {"agree": 0, "disagree": 0, "too_close_to_tell": 1}}, "PBEsol against r²SCAN": {"on_each_member's_sign": {"agree": 0, "disagree": 0, "too_close_to_tell": 2}, "on_each_pair's_order": {"agree": 0, "disagree": 0, "too_close_to_tell": 1}, "mean_difference": -0.03, "mean_absolute_difference_as_percent_of_the_mean_size": null, "mean_absolute_difference_in_changes_between_members_as_percent_of_their_mean_size": null}, "RPBE against r²SCAN": {"on_each_member's_sign": {"agree": 0, "disagree": 0, "too_close_to_tell": 2}, "on_each_pair's_order": {"agree": 0, "disagree": 0, "too_close_to_tell": 1}, "mean_difference": -0.02, "mean_absolute_difference_as_percent_of_the_mean_size": null, "mean_absolute_difference_in_changes_between_members_as_percent_of_their_mean_size": null}}}, {"quantity": "activation energy of that mover's dilute flux in the easiest direction less the perfect crystal's, in eV (with the segregation energy counted)", "methods_and_checks": ["r²SCAN forms and saddles in the DFT code, from a learned potential's search, with the other methods as single points on those structures, scaled to their own lattices. They're at 0 K, with one defect in a small periodic cell. Each activation energy counts from the lowest state in its own cell, so a boundary that binds the mover can have a higher one than the crystal and still carry more. H, B, C, N and O were made to travel only as interstitials. This sort missed its lab check, of activation energies in metals. Differences between guests in one metal were off by 0.41 eV, or 148% of their measured size. Differences between metals' self-diffusion were off by 0.50 eV, or 54% of their measured size. Most guests' measurements are of the triple product, which includes segregation, and were compared with the route's top over the guest in the perfect crystal. The median of three of our higher-energy boundaries stood for a polycrystal. Each was taken in its easiest direction, though a real polycrystal needs the harder ones too."], "members": [{"member": "Mo (bcc)", "r²SCAN": -0.97, "PBEsol": -0.98, "RPBE": -0.91}, {"member": "W (bcc)", "r²SCAN": -1.15, "PBEsol": -1.18, "RPBE": -1.09}], "agreement": {"margin": 0.05, "all methods": {"on_each_member's_sign": {"agree": 2, "disagree": 0}, "on_each_pair's_order": {"agree": 1, "disagree": 0}}, "PBEsol against r²SCAN": {"on_each_member's_sign": {"agree": 2, "disagree": 0}, "on_each_pair's_order": {"agree": 1, "disagree": 0}, "mean_difference": -0.02, "mean_absolute_difference_as_percent_of_the_mean_size": 1.9, "mean_absolute_difference_in_changes_between_members_as_percent_of_their_mean_size": 11.1}, "RPBE against r²SCAN": {"on_each_member's_sign": {"agree": 2, "disagree": 0}, "on_each_pair's_order": {"agree": 1, "disagree": 0}, "mean_difference": 0.06, "mean_absolute_difference_as_percent_of_the_mean_size": 5.7, "mean_absolute_difference_in_changes_between_members_as_percent_of_their_mean_size": 0.0}}}]}